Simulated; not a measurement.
{"material": "P4/nmm ZrSiS(001) on R-3m NaInS₂(10-14)", "family": "metals on semiconductors and insulators", "design": {"substrate": "NaInS2", "film": "ZrSiS", "fit": 1}, "method": "One abrupt interface between two stoichiometric slabs in vacuum, at 0 K, with the film strained to the substrate. Indices are on the axes of each space group's standard setting. Each crystal was relaxed beforehand in r²SCAN+rVV10 in VASP. The learned potential PET-MAD ranked its faces and endings, and with D3 chose the arrangement, and but for magnetic metals and some other magnets set the film's thinning and inner displacements and each slab's far face, which DFT holds as they are. r²SCAN+rVV10 in our DFT code (PAW, 480 eV, dipole correction) relaxed up to 6 Å on each side of the interface, and the same atoms of each slab alone, for up to three pairs of endings. The values are those of the pair with the highest work of separation less the cost of its two cuts, which is the potential's less what the bare slabs gain in DFT. Band edges are those of the unstrained bulk crystals in HSE06, plus any spin–orbit shift from r²SCAN in VASP, lined up by the atoms' potentials in each slab's middle, and followed to the interface along any field there.", "check_against_measurements": {"summary": "The barriers were compared with published measurements on 249 pairs, whatever face was measured and with a pair's two barriers related by its measured gap, and were 0.45 eV off for electrons and 0.53 for holes (root mean square), with the largest misses on wide gaps. Their differences between two substrates under one metal beat predicting none, though for electrons only narrowly without the gaps of over 5 eV, but those between two metals on one substrate didn't: they were 0.44 eV off against 0.38, though 70% of those measured at 0.2 eV or more had the right sign. The works were compared with those of 62 pairs, mostly from liquid drops on ceramics or glass and then raised by 28% (the median by which the solid metals' calculated surface energies exceed their liquids' measured surface tensions), and were 0.76 J/m² too high on average, most of all on nitrides, SiC and diamond, and their differences were worse than predicting none (1.04 against 0.54 J/m²). The dipole is unchecked. Where two metals' barriers were calculated to differ by 0.65 eV or more, the measured difference was typically a third of that, so a ranking of metals is the calculation's, and may not hold in real contacts. The 25 electron barriers that were calculated at 0.6 eV or less, with 1.5 eV or more for holes, were 0.5 eV too low on average. About a fifth of the library was added after this comparison: most of its magnets, ordered alloys and semimetals, every crystal of over 24 atoms, and those with Pr, Nd or a noble gas. Eleven electron barriers with those metals, seven of them Cr's, were then 0.77 eV off, or 0.43 without Cr on BN, which was 2.2 eV too low. Three more were stopped unfinished.", "properties": {"electron barrier": {"bar": "missed, with an error in a change of substrate of 0.63 eV, against a bar of 0.40 and 1.31 for predicting no change", "least_change_taken_as_resolved": "0.65 eV"}, "hole barrier": {"bar": "missed, with an error in a change of substrate of 0.80 eV, against a bar of 0.40 and 1.71 for predicting no change", "least_change_taken_as_resolved": "0.8 eV"}}, "failed": {"a barrier's change between two metals on one substrate": "an error of 0.44 eV, against a bar of 0.40 and 0.38 for predicting no change", "work of separation": "an error in a change of 1.04 J/m², against a bar of 0.45 and 0.54 for predicting no change"}}, "known_limit": "Against measurements of liquid metals on crystals with a gap, this method's works of separation did worse than predicting no change. They are those of ideal, clean faces, and can be many times the measured ones, above all on diamond, SiC and nitrides. Our DFT code often warns that a k-mesh, which is shifted off Γ, lacks the crystal's symmetry. For 107 bulk crystals with that warning, the HSE06 gaps were within 0.1 eV of VASP's. Its effect on the slabs is untested.", "warnings": ["Nothing tests how far the two crystals would react in time, or whether this interface could be grown. Other faces, endings or oxygen contents can give very different values."], "caution": "Some of these results are doubtful; see the notes after them.", "substrate": {"formula": "NaInS2", "space_group": "R-3m", "lattice_lengths_A": [3.808, 3.808, 19.697], "face": "(10-14)", "cells_in_the_ending": 1, "outer_planes_before_relaxing": "NaInS₂, NaInS₂ at 2.8 Å", "on_the_relaxed_bare_face": "each element's outermost atom lies at a depth of 0.0 Å for S, 0.2 Å for Na and 0.4 Å for In", "hse06_gap_eV": 2.8, "r2scan_rvv10_gap_without_spin_orbit_coupling_eV": 2.29, "spin_orbit_coupling_included": true, "bare_ionisation_energy_eV": 6.07, "bare_electron_affinity_eV": 3.27}, "film": {"formula": "ZrSiS", "space_group": "P4/nmm", "lattice_lengths_A": [3.544, 3.544, 8.116], "face": "(001)", "cells_in_the_ending": 1, "outer_planes_before_relaxing": "S, Zr at 0.9 Å", "on_the_relaxed_bare_face": "each element's outermost atom lies at a depth of 0.0 Å for S, 1.0 Å for Zr and 3.2 Å for Si", "note": "The lattice lengths are the unstrained crystal's, and the bare levels the strained film's.", "bare_work_function_eV": 4.83}, "fit": "5 cells of ZrSiS(001) on 2 of NaInS₂(10-14), with [2-10] along [1-210], in 60.2 Å² and 116 atoms; the film is strained by −0.3% and −3.9% in the plane and +2.2% along its normal", "values": {"electron_barrier_eV": 1.52, "hole_barrier_eV": 1.29, "work_of_separation_J_per_m2": 0.32, "shortest_distance_across_A": 3.23, "interface_dipole_eV": 0.05}, "standard_errors": {}, "definitions": {"electron_barrier_eV": "The substrate's conduction edge less the Fermi level.", "hole_barrier_eV": "The Fermi level less the substrate's valence edge.", "work_of_separation_J_per_m2": "The energy to part the interface into two relaxed slabs, with the film still strained.", "shortest_distance_across_A": "The shortest distance between an atom of the substrate and one of the film.", "interface_dipole_eV": "How far joining raises the film's levels against the substrate's, from where a common vacuum level puts them."}, "search": ["the learned potential PET-MAD, with D3's dispersion, relaxed 32 placings, and has a work of separation of 0.33 J/m² for this one", "NaInS₂ ends, before relaxing and in one cell of its face, in NaInS₂, NaInS₂ at 2.8 Å", "ZrSiS ends, before relaxing and in one cell of its face, in S, Zr at 0.9 Å"], "other_endings": [], "bonding": "shortest distance across 3.23 Å (S–Na, the film's atom first); contacts within 1.17 times their covalent radii and 0.7 Å of both atoms' shortest: none", "structure": {"cell_A": [[7.615, 0.0, 0.0], [0.0, 7.902, 0.0], [0.0, 0.0, 48.0]], "symbols": "S Na In S S Na In S S Na In S S Na In S S Na In S S Na In S S Na In S S Na In S S Na In S S Na In S S Na In S S Na In S S Na In S S Na In S S Zr Si Si Zr S S Zr Si Si Zr S S Zr Si Si Zr S S Zr Si Si Zr S S Zr Si Si Zr S S Zr Si Si Zr S S Zr Si Si Zr S S Zr Si Si Zr S S Zr Si Si Zr S S Zr Si Si Zr S", "substrate_atoms": 56, "positions_from_the_learned_potential_A": [[1.91, 6.94, 6.78], [3.81, 4.76, 6.94], [3.81, 0.69, 7.22], [1.9, 2.56, 7.08], [3.81, 0.84, 9.75], [1.9, 6.6, 9.69], [1.9, 2.69, 9.73], [3.81, 4.49, 9.82], [1.9, 2.69, 12.39], [3.81, 0.56, 12.49], [3.81, 4.51, 12.49], [1.9, 6.34, 12.59], [3.81, 4.52, 15.13], [1.9, 2.4, 15.23], [1.9, 6.35, 15.23], [3.81, 0.27, 15.33], [1.9, 6.36, 17.87], [3.81, 4.23, 17.97], [3.81, 0.28, 17.97], [1.9, 2.11, 18.07], [3.81, 0.3, 20.64], [1.9, 6.1, 20.78], [1.91, 2.11, 20.72], [3.79, 3.97, 20.72], [1.91, 2.19, 23.33], [7.58, 0.01, 23.54], [7.57, 4.08, 23.23], [1.83, 5.67, 23.78], [5.72, 6.94, 6.78], [0.0, 4.76, 6.94], [0.0, 0.69, 7.22], [5.71, 2.56, 7.08], [0.0, 0.84, 9.75], [5.71, 6.6, 9.69], [5.71, 2.69, 9.73], [7.62, 4.49, 9.82], [5.71, 2.69, 12.39], [7.62, 0.56, 12.49], [7.62, 4.51, 12.49], [5.71, 6.34, 12.59], [7.62, 4.52, 15.13], [5.71, 2.4, 15.23], [5.71, 6.35, 15.23], [7.62, 0.27, 15.33], [5.71, 6.36, 17.87], [7.62, 4.23, 17.97], [7.62, 0.28, 17.97], [5.71, 2.11, 18.07], [7.61, 0.31, 20.64], [5.69, 6.1, 20.74], [5.7, 2.12, 20.71], [0.0, 3.97, 20.7], [5.72, 2.26, 23.36], [3.76, 0.02, 23.62], [3.78, 4.07, 23.28], [5.64, 5.8, 23.57], [1.83, 5.09, 41.22], [4.12, 4.3, 40.22], [3.36, 5.88, 38.05], [2.6, 3.51, 38.04], [1.84, 5.09, 35.87], [4.12, 4.3, 34.94], [1.84, 5.1, 32.9], [4.12, 4.31, 31.98], [3.36, 5.89, 29.79], [2.6, 3.52, 29.79], [1.84, 5.1, 27.59], [4.13, 4.28, 26.6], [3.36, 1.93, 41.22], [5.64, 1.14, 40.22], [4.88, 2.72, 38.05], [4.12, 0.35, 38.04], [3.36, 1.93, 35.87], [5.65, 1.14, 34.94], [3.36, 1.94, 32.9], [5.65, 1.15, 31.98], [4.88, 2.72, 29.81], [4.12, 0.36, 29.79], [3.36, 1.94, 27.63], [5.65, 1.13, 26.64], [6.4, 3.51, 41.22], [1.07, 2.72, 40.22], [0.31, 4.3, 38.05], [7.17, 1.93, 38.04], [6.41, 3.51, 35.87], [1.08, 2.72, 34.94], [6.41, 3.52, 32.9], [1.08, 2.73, 31.98], [0.32, 4.31, 29.8], [7.17, 1.94, 29.8], [6.41, 3.52, 27.63], [1.06, 2.73, 26.64], [0.31, 0.35, 41.22], [2.6, 7.46, 40.22], [1.84, 1.14, 38.05], [1.07, 6.67, 38.04], [0.31, 0.35, 35.87], [2.6, 7.46, 34.94], [0.32, 0.36, 32.9], [2.6, 7.47, 31.98], [1.84, 1.15, 29.81], [1.08, 6.68, 29.79], [0.32, 0.36, 27.65], [2.61, 7.51, 26.62], [4.88, 6.67, 41.22], [7.16, 5.88, 40.22], [6.4, 7.46, 38.05], [5.64, 5.09, 38.04], [4.88, 6.67, 35.87], [7.17, 5.88, 34.94], [4.88, 6.68, 32.9], [7.17, 5.89, 31.98], [6.41, 7.46, 29.81], [5.64, 5.1, 29.79], [4.89, 6.67, 27.62], [7.18, 5.9, 26.66]], "relaxed_positions_A": [[1.91, 6.94, 6.78], [3.81, 4.76, 6.94], [3.81, 0.69, 7.22], [1.9, 2.56, 7.08], [3.81, 0.84, 9.75], [1.9, 6.6, 9.69], [1.9, 2.69, 9.73], [3.81, 4.49, 9.82], [1.9, 2.69, 12.39], [3.81, 0.56, 12.49], [3.81, 4.51, 12.49], [1.9, 6.34, 12.59], [3.81, 4.52, 15.13], [1.9, 2.4, 15.23], [1.9, 6.35, 15.23], [3.81, 0.27, 15.33], [1.9, 6.36, 17.87], [3.81, 4.23, 17.97], [3.81, 0.28, 17.97], [1.9, 2.11, 18.07], [3.81, 0.3, 20.64], [1.9, 6.09, 20.78], [1.91, 2.1, 20.71], [3.79, 3.96, 20.72], [1.91, 2.17, 23.33], [7.57, 0.0, 23.53], [7.57, 4.06, 23.24], [1.83, 5.66, 23.78], [5.72, 6.94, 6.78], [0.0, 4.76, 6.94], [0.0, 0.69, 7.22], [5.71, 2.56, 7.08], [0.0, 0.84, 9.75], [5.71, 6.6, 9.69], [5.71, 2.69, 9.73], [7.62, 4.49, 9.82], [5.71, 2.69, 12.39], [7.62, 0.56, 12.49], [7.62, 4.51, 12.49], [5.71, 6.34, 12.59], [7.62, 4.52, 15.13], [5.71, 2.4, 15.23], [5.71, 6.35, 15.23], [7.62, 0.27, 15.33], [5.71, 6.36, 17.87], [7.62, 4.23, 17.97], [7.62, 0.28, 17.97], [5.71, 2.11, 18.07], [7.61, 0.3, 20.64], [5.69, 6.09, 20.74], [5.7, 2.12, 20.71], [-0.0, 3.97, 20.7], [5.72, 2.24, 23.36], [3.76, 0.02, 23.62], [3.78, 4.05, 23.28], [5.64, 5.77, 23.57], [1.84, 5.1, 41.26], [4.13, 4.31, 40.26], [3.37, 5.89, 38.09], [2.6, 3.52, 38.08], [1.84, 5.1, 35.91], [4.13, 4.31, 34.99], [1.85, 5.1, 32.94], [4.13, 4.31, 32.02], [3.37, 5.89, 29.81], [2.61, 3.53, 29.81], [1.85, 5.11, 27.61], [4.13, 4.28, 26.6], [3.36, 1.94, 41.26], [5.65, 1.15, 40.26], [4.89, 2.73, 38.09], [4.13, 0.36, 38.08], [3.37, 1.94, 35.91], [5.65, 1.15, 34.99], [3.37, 1.94, 32.94], [5.65, 1.15, 32.02], [4.89, 2.73, 29.82], [4.13, 0.36, 29.82], [3.37, 1.95, 27.65], [5.66, 1.13, 26.64], [6.41, 3.52, 41.26], [1.08, 2.73, 40.26], [0.32, 4.31, 38.09], [7.17, 1.94, 38.08], [6.41, 3.52, 35.91], [1.08, 2.73, 34.99], [6.42, 3.52, 32.94], [1.08, 2.73, 32.02], [0.33, 4.32, 29.81], [7.18, 1.94, 29.82], [6.41, 3.52, 27.65], [1.06, 2.73, 26.64], [0.32, 0.36, 41.26], [2.6, 7.47, 40.26], [1.84, 1.15, 38.09], [1.08, 6.68, 38.08], [0.32, 0.36, 35.91], [2.61, 7.47, 34.99], [0.32, 0.36, 32.94], [2.61, 7.47, 32.02], [1.85, 1.16, 29.83], [1.09, 6.68, 29.82], [0.33, 0.36, 27.66], [2.63, 7.51, 26.62], [4.89, 6.68, 41.26], [7.17, 5.89, 40.26], [6.41, 7.47, 38.09], [5.65, 5.1, 38.08], [4.89, 6.68, 35.91], [7.18, 5.89, 34.99], [4.89, 6.68, 32.94], [7.18, 5.89, 32.02], [6.41, 7.47, 29.82], [5.65, 5.1, 29.82], [4.9, 6.68, 27.64], [7.19, 5.91, 26.66]], "largest_force_eV_per_A": 0.029}, "notes_on_the_results": {"warnings": ["ZrSiS has few states at its Fermi level, which its faces, strain or doping can therefore move, and it's calculated without spin–orbit coupling."]}, "run_times": ["structure search with the learned potential PET-MAD and D3 (116 atoms): 103 s on 16 vCPUs (AMD EPYC).", "r²SCAN+rVV10 potentials and edges of a bulk crystal in our DFT code (4 atoms): 4 s on 16 vCPUs (AMD EPYC).", "HSE06 band edges of a bulk crystal in our DFT code (4 atoms): 7 s on 16 vCPUs (AMD EPYC).", "r²SCAN+rVV10 relaxation of a slab in our DFT code, 3 runs (56 to 116 atoms): 29 to 82 s each on 16 vCPUs (Intel Xeon).", "r²SCAN+rVV10 single point of a slab in our DFT code (116 atoms): 319 s on 60 vCPUs (Intel Xeon).", "r²SCAN+rVV10 single point of a slab in our DFT code, 2 runs (56 to 60 atoms): 153 to 340 s each on 16 vCPUs (Intel Xeon)."]}